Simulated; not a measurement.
{"formula": "Al2(Se2O5)(SeO3)2", "space_group": "Pc", "property": "lattice thermal conductivity", "of": {"temperature_K": 300}, "method": {"name": "the phonons' Boltzmann equation with three-phonon, four-phonon and isotope scattering, and wave-like tunnelling between branches, on forces from r²SCAN", "program": "The DFT code, phono3py 4.13 and FourPhonon 1.3, with our own scripts for the force constants", "known_error": "In our test of r²SCAN near 300 K on 44 crystals that are bonded in three dimensions, it lay typically 13% above single crystals' measured values and 50% above polycrystals', and one in ten was off by a factor of 2."}, "notes": ["The crystal is taken as perfectly ordered, and any mixing of its elements on one kind of site, as in a solid solution, would usually lower the conductivity, and greatly if their masses differ widely.", "The conductivity is a mean over directions, for the perfect lattice as it is at 0 K, whether or not that survives to this temperature.", "The force constants were fitted to the forces in 142 randomly displaced supercells, with Born charges found by perturbation theory with r²SCAN.", "The strongest bonds set the cubic forces' share, which says little of a loosely held atom.", "The carriers' medians are weighted by the heat that each mode carries, and that of the free path needn't be the product of the other two. These medians follow whichever modes still carry the heat, so more scattering can raise them.", "Branches are counted from the lowest at each wavevector.", "The phonons' mesh has 175 wavevectors, and a listed mode's share of the heat is that of all its equivalent wavevectors together. The modes nearest Γ also stand for the longer waves that the mesh misses, so their shares, and those of the lowest frequencies, depend on the mesh.", "Tunnelling between branches is in the conductivity, and is left out of the shares of the heat and of the medians.", "An element's sites are numbered in the order in which the structure lists them.", "Wavevectors q are in the reciprocal axes of the conventional cell.", "The remaining notes are on the crystal's structure and ground state.", "The gap in r²SCAN is typically 20 to 30% too narrow, by our tests."], "structure": {"cell": {"a": 6.903, "b": 7.195, "c": 9.245, "beta": 99.07}, "sites": [["Al", "2a", 0, 0.2393, 0], ["Al", "2a", 0.3867, 0.254, 0.2319], ["Se", "2a", 0.0221, 0.4078, 0.7069], ["Se", "2a", 0.3152, 0.1232, 0.5393], ["Se", "2a", 0.5665, 0.3951, 0.941], ["Se", "2a", 0.8159, 0.1036, 0.2855], ["O", "2a", 0.1022, 0.2484, 0.5793], ["O", "2a", 0.1391, 0.3917, 0.1614], ["O", "2a", 0.156, 0.3643, 0.8697], ["O", "2a", 0.2409, 0.1217, 0.3598], ["O", "2a", 0.2406, 0.0998, 0.074], ["O", "2a", 0.4928, 0.3848, 0.3968], ["O", "2a", 0.5246, 0.3988, 0.1173], ["O", "2a", 0.57, 0.064, 0.261], ["O", "2a", 0.8151, 0.4325, 0.9654], ["O", "2a", 0.852, 0.1004, 0.1083], ["O", "2a", 0.8923, 0.1152, 0.8323]], "relaxed_in": "r²SCAN", "starting_structure": "a guess, made by putting other elements into another crystal's structure, and relaxing or resizing it with learned potentials"}, "values": {"conductivity_W_per_m_K": 3.5, "conductivity_by_axis_W_per_m_K": {"a": 3.8, "b": 3.1, "c": 3.7}, "principal_conductivities_W_per_m_K": [3.1, 3.5, 3.9], "isotopically_pure_conductivity_W_per_m_K": 3.5, "conductivity_in_100_nm_grains_W_per_m_K": 2.3, "conductivity_by_axis_within_one_100_nm_grain_W_per_m_K": {"a": 2.4, "b": 2.0, "c": 2.4}, "frequency_below_which_heat_is_carried_in_100_nm_grains_cm-1": {"50%": 54, "90%": 204}, "percent_of_heat_by_the_lowest_three_branches_in_100_nm_grains": 65, "lattice_thermal_diffusivity_mm2_per_s": 1.6, "isochoric_heat_capacity_MJ_per_m3_K": 2.23, "heat_carriers": {"median_free_path_nm": 69, "median_speed_km_per_s": 2.8, "median_lifetime_ps": 20, "percent_of_heat_capacity_that_carries_half_the_heat": 0.34}, "frequency_below_which_heat_is_carried_cm-1": {"50%": 43, "90%": 134}, "percent_of_heat_by_frequency_cm-1": {"0 to 50": 62, "50 to 100": 24, "100 to 150": 6, "150 to 200": 3, "200 to 250": 1, "250 to 300": 1, "over 300": 4}, "percent_of_heat_by_branch": {"1": 28, "2": 29, "3": 22, "4": 2, "5": 1, "6": 2, "7 to 102": 16}, "modes_that_carry_the_most_heat": [{"branch": 3, "at": "q = (0, 0, 1/5)", "equivalent_wavevectors": 2, "frequency_cm-1": 43, "speed_km_per_s": 5.6, "lifetime_ps": 27, "percent_of_heat": 4.8}, {"branch": 2, "at": "q = (1/7, 0, 0)", "equivalent_wavevectors": 2, "frequency_cm-1": 21, "speed_km_per_s": 3.1, "lifetime_ps": 86, "percent_of_heat": 4.3}, {"branch": 3, "at": "q = (1/7, 0, 0)", "equivalent_wavevectors": 2, "frequency_cm-1": 38, "speed_km_per_s": 5.0, "lifetime_ps": 31, "percent_of_heat": 4.1}, {"branch": 1, "at": "q = (0, 0, 1/5)", "equivalent_wavevectors": 2, "frequency_cm-1": 23, "speed_km_per_s": 3.2, "lifetime_ps": 66, "percent_of_heat": 3.9}, {"branch": 2, "at": "q = (1/7, 1/5, 0)", "equivalent_wavevectors": 4, "frequency_cm-1": 39, "speed_km_per_s": 3.4, "lifetime_ps": 25, "percent_of_heat": 3.5}, {"branch": 3, "at": "q = (0, 1/5, 0)", "equivalent_wavevectors": 2, "frequency_cm-1": 49, "speed_km_per_s": 4.7, "lifetime_ps": 20, "percent_of_heat": 3.5}, {"branch": 2, "at": "q = (0, 0, 1/5)", "equivalent_wavevectors": 2, "frequency_cm-1": 27, "speed_km_per_s": 3.6, "lifetime_ps": 45, "percent_of_heat": 3.4}, {"branch": 2, "at": "q = (0, 1/5, 0)", "equivalent_wavevectors": 2, "frequency_cm-1": 34, "speed_km_per_s": 3.5, "lifetime_ps": 29, "percent_of_heat": 2.8}], "heat_capacity_weighted_anharmonic_linewidth_percent_of_frequency": 2.0, "cubic_forces_at_classical_thermal_displacements_percent_of_harmonic": 14, "four_phonon_percent_of_heat_carrying_phonons_scattering": 8, "tunnelling_percent_of_conductivity": 14}, "ground_state": {"method": "r²SCAN", "program": "dft", "energy_above_hull_meV_per_atom": 0, "magnetic_order": "none"}, "notes_on_the_results": {"notes": ["The direction of the lowest principal value lies along b.", "The conductivity would be 8% higher without four-phonon scattering, and unchanged in the relaxation-time approximation.", "Our own correction for the longest sound waves, which phono3py's mesh samples poorly, gives 19% of the conductivity.", "The grains' walls are taken to scatter every phonon. The conductivity in grains includes 0.48 W/(m K) of tunnelling, which was calculated again with the walls' scattering added to the modes' widths. The values by axis within one grain include tunnelling.", "Tunnelling isn't calculated again for the mean values without four-phonon scattering and with one isotope of each element, but is held at 0.48 W/(m K).", "By the fitted force constants, the lowest optical mode at Γ is 75 cm⁻¹, with 73% of its kinetic energy on Se (43% on Se2 and 15% on Se1) and 25% on O; and the lowest mode of the waves that double the cell, at q = (0, 1/2, 0), is 52 cm⁻¹, moving the atoms mostly along a, with 66% of its kinetic energy on Se (35% on Se2 and 16% on Se4) and 29% on O. A mode can be low because its atoms are heavy, so these shares needn't show which atom is held most loosely.", "A separate calculation of its harmonic spectrum, by frozen waves, found no imaginary mode at its own wavevectors."]}, "run_times": {"this_property": ["Drawing of randomly displaced supercells: 7 s on 4 vCPUs (AMD EPYC).", "r²SCAN single point, 146 runs: from 6 s (102 atoms, 2 k-points) to 96 s (170 atoms, 6 k-points) on 16 vCPUs, summing to 71 min.", "r²SCAN DFPT permittivity and Born charges with their ground state (34 atoms, 24 k-points, further k-points of its own for the field's response): 40 s on 16 vCPUs (Intel Xeon).", "phono3py and FourPhonon, phonon Boltzmann transport with three-phonon scattering and randomly sampled four-phonon processes, after a fit of force constants to given forces (34 atoms, 175 three-phonon q-points): 34 min on 32 vCPUs (Intel Xeon).", "Together these used 37 vCPU-hours."]}}